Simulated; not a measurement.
{"property": "segregation of a dopant, solute or vacancy to a planar fault", "host": "IrAl", "host_structure": "B2", "fault": "antiphase boundary on (1 1 0), with a shift of 1/2[1 -1 1]", "guest": "a vacancy of Al", "series": ["Guests on sites of Al at the antiphase boundary on (1 1 0), with a shift of 1/2[1 -1 1] in B2 IrAl"], "definition": "A segregation energy is that of the cell with the guest at a site, less that with it at the reference, 11.7 Å from the fault's middle. A negative one means that the fault binds the guest. As the clean fault relaxed, its two sides moved 0.7 Å sideways from the ideal structure's.", "method": "r²SCAN, with plane waves and PAW, in a fixed periodic cell of 132 sites, in which the faults lie 23 Å apart and the guest 8.5 Å from its images. The learned potential PET-MAD, which knows no charge, relaxed 15 starts, with the guest or its neighbours pushed off each site. r²SCAN relaxed every atom, from each ideal site, keeping each start's symmetry. The plane waves faded out smoothly about a cutoff of 570 eV, with Gaussian smearing of 0.2 eV, and energies are taken to zero width. It was relaxed on 3×3×1 k-points, and its energy is on 9×8×2. The DFT code's search for lower electronic states ran on each final structure, on the coarser mesh, and included magnetic ones. PBEsol and RPBE repeated the main sites as single points on r²SCAN's structures, at 330 and 330 eV. The structures were scaled by 0.999 for PBEsol and 1.013 for RPBE, which brings the pure host to that functional's own volume. There is no spin–orbit coupling, and no vibration or temperature. Neighbours are listed out to 3.16 Å, or to 1.22 times the nearest one's distance if that is more.", "known_errors": "These segregation energies haven't been checked against measurements. Wider or longer cells, or denser k-meshes, moved the energies of ten substitutional solutes in nonmagnetic elemental metals by 0.005 eV (5%) on average, and at most by 0.02. Larger cells weren't tried in compounds. A search with three times the starts and no symmetry changed one of 13 cases drawn at random, none of them an interstitial, by over 0.01 eV. That was Ni in TiN, by 0.06, which can leave its site in several directions. A metal's expansion is an estimate, corrected by the finer mesh's stress and a guessed stiffness, and can differ by 0.05 Å from its relaxed structure's.", "doubts": ["Some of these results are doubtful; see the notes after them."], "segregation_energy_on_the_site_nearest_the_fault's_middle_eV": {"r2SCAN": 1.763, "PBEsol": 1.658, "RPBE": 1.583}, "agreement": "The methods agree on the sign. They span 0.18, or 11% of their mean size.", "lowest_site_near_the_fault": {"height_ang": 5.33, "segregation_energy_eV": {"r2SCAN": 0.689, "PBEsol": 0.644, "RPBE": 0.616}}, "sites": [{"height_ang": 1.06, "segregation_energy_eV": {"r2SCAN": 1.763, "PBEsol": 1.658, "RPBE": 1.583}, "r2SCAN": {"without_the_guest": {"neighbours_ang": "1 Ir at 2.554, 2 Ir at 2.563, 2 Ir at 2.625, 2 Ir at 2.670, 2 Al at 2.826, 1 Al at 2.950, 2 Al at 2.994, 1 Al at 3.061", "bader_charge_e": 2.23}, "neighbours_ang": "1 Ir at 2.580, 2 Ir at 2.591, 1 Ir at 2.619, 1 Ir at 2.624, 2 Ir at 2.671, 2 Al at 2.729, 1 Al at 2.859, 2 Al at 2.944, 1 Al at 3.029", "segregation_on_the_coarser_mesh_eV": 1.67}}, {"height_ang": 3.19, "segregation_energy_eV": {"r2SCAN": 1.303, "PBEsol": 1.212, "RPBE": 1.163}, "r2SCAN": {"without_the_guest": {"neighbours_ang": "2 Ir at 2.535, 2 Ir at 2.590, 2 Ir at 2.597, 2 Ir at 2.641, 1 Al at 2.950, 2 Al at 2.994, 1 Al at 2.999, 1 Al at 3.018, 1 Al at 3.061", "bader_charge_e": 2.32}, "neighbours_ang": "1 Ir at 2.500, 1 Ir at 2.505, 2 Ir at 2.577, 2 Ir at 2.609, 2 Ir at 2.634, 1 Al at 2.888, 1 Al at 2.929, 2 Al at 2.940, 1 Al at 2.967, 1 Al at 3.026", "segregation_on_the_coarser_mesh_eV": 1.212}}, {"height_ang": 5.33, "segregation_energy_eV": {"r2SCAN": 0.689, "PBEsol": 0.644, "RPBE": 0.616}, "r2SCAN": {"without_the_guest": {"neighbours_ang": "2 Ir at 2.547, 4 Ir at 2.593, 2 Ir at 2.616, 3 Al at 2.993, 1 Al at 2.999, 1 Al at 3.005, 1 Al at 3.018", "bader_charge_e": 2.33}, "neighbours_ang": "2 Ir at 2.542, 2 Ir at 2.586, 2 Ir at 2.604, 2 Ir at 2.615, 1 Al at 2.922, 2 Al at 2.936, 1 Al at 2.941, 2 Al at 2.949", "segregation_on_the_coarser_mesh_eV": 0.636}}, {"height_ang": 9.57, "segregation_energy_eV": {"r2SCAN": 0.064}, "r2SCAN": {"without_the_guest": {"neighbours_ang": "2 Ir at 2.579, 6 Ir at 2.593, 4 Al at 2.994, 2 Al at 3.000", "bader_charge_e": 2.33}, "neighbours_ang": "2 Ir at 2.577, 4 Ir at 2.595, 2 Ir at 2.604, 1 Al at 2.926, 5 Al at 2.932", "segregation_on_the_coarser_mesh_eV": 0.065}}, {"height_ang": 11.69, "role": "the reference", "stands_at_eV": 0.0, "r2SCAN": {"without_the_guest": {"neighbours_ang": "4 Ir at 2.588, 4 Ir at 2.593, 4 Al at 2.993, 2 Al at 2.998", "bader_charge_e": 2.33}, "neighbours_ang": "4 Ir at 2.588, 4 Ir at 2.601, 6 Al at 2.930"}}], "relaxation_volume_at_the_reference_from_the_cell's_pressure_r2SCAN_ang3": -7.2, "clean_fault_r2SCAN": {"energy_mJ_per_m2": 576, "expansion_along_the_normal_ang": 0.19, "volume_for_each_site_ang3": 13.52}, "perfect_crystal_r2SCAN": {"space_group": "Pm-3m (221)", "unstrained_cell_to_which_the_indices_refer": {"a_ang": 2.994, "b_ang": 2.994, "c_ang": 2.994, "alpha": 90.0, "beta": 90.0, "gamma": 90.0}, "bulk_modulus_at_fixed_shape_and_sites_GPa": 250}, "structures_r2SCAN": {"about": "The atoms are those nearest the guest, in Å from it, with z along the fault's normal.", "cell_ang": [[0.0, 8.467, 0.0], [-8.981, 0.0, 0.0], [-1.497, 0.723, 23.471]], "at_a_height_of_1.06_ang": ["Ir 0.000 1.172 -2.299", "Ir -1.514 -2.100 0.073", "Ir 1.515 -2.102 0.073", "Ir 1.473 2.165 0.043", "Ir -1.475 2.169 0.043", "Ir -1.505 -0.108 2.203", "Ir 1.507 -0.108 2.205", "Al 1.451 -0.900 -2.127", "Al -1.454 -0.900 -2.129", "Al 0.000 1.955 2.086", "Al -2.944 -0.002 0.025", "Al 2.945 -0.003 0.025", "Al 0.001 -2.187 2.095", "Ir -0.001 -3.067 -2.271", "Ir 2.972 1.149 -2.264", "Ir -2.974 1.150 -2.264", "Al 2.975 2.009 2.108", "Al -2.975 2.009 2.108", "Al 0.002 -4.223 0.012", "Al 0.000 -0.122 4.249", "Al 1.491 3.319 -2.207", "Al -1.494 3.320 -2.207", "Al 2.988 -2.225 2.126", "Al -2.988 -2.225 2.125", "Ir -0.001 -0.842 -4.401", "Al 1.488 1.279 -4.328", "Al -1.489 1.279 -4.328"], "at_the_reference": ["Ir -1.495 0.001 2.111", "Ir 1.495 -0.001 -2.111", "Ir 1.495 0.001 2.112", "Ir -1.495 -0.001 -2.112", "Ir 1.495 2.127 0.000", "Ir -1.495 -2.127 0.000", "Ir 1.495 -2.127 0.000", "Ir -1.495 2.127 0.000", "Al 0.000 -2.074 -2.069", "Al 0.000 2.074 2.069", "Al 0.000 -2.075 2.069", "Al 0.000 2.075 -2.069", "Al 2.932 0.000 0.000", "Al -2.932 0.000 0.000", "Al -0.001 -0.004 4.210", "Al 0.001 0.004 -4.210", "Al 2.980 -2.112 2.098", "Al 2.980 -2.111 -2.098", "Al 2.980 2.111 2.098", "Al 2.980 2.112 -2.098", "Al -2.980 -2.112 2.098", "Al -2.980 -2.111 -2.098", "Al -2.980 2.111 2.098", "Al -2.980 2.112 -2.098", "Al 0.000 4.234 0.000"]}, "notes_on_the_results": {"doubts": ["The two farthest sites differ by 0.064 eV, or 4% of the largest energy near the fault, so the reference is that uncertain."]}, "run_times": ["r²SCAN relaxation of the perfect crystal, in the DFT code (2 atoms): 17 s on 8 vCPUs (AMD EPYC).", "a search of a boundary's structures on the learned potential PET-MAD (22 atoms): 32 s on 16 vCPUs (AMD EPYC).", "r²SCAN relaxation of a fault, with single points of it and of the perfect crystal, in the DFT code (22 atoms): 722 s on 16 vCPUs (AMD EPYC).", "a search of a guest's sites and forms on the learned potential PET-MAD (132 atoms): 36 s on 16 vCPUs (AMD EPYC).", "r²SCAN runs of the wide cell without a guest, in the DFT code, 2 runs (132 atoms): 393 to 1,190 s each on 16 vCPUs (Intel Xeon, Intel Xeon 6975P-C).", "r²SCAN relaxation and single point of a guest at one site, in the DFT code, 4 runs (131 atoms): 1,282 to 1,699 s each on 32 vCPUs (AMD EPYC, AMD EPYC 9755).", "r²SCAN relaxation and single point of a guest at one site, in the DFT code (131 atoms): 2,779 s on 16 vCPUs (AMD EPYC 9755).", "PBEsol search for the perfect crystal's volume, in the DFT code (2 atoms): 5 s on 8 vCPUs (AMD EPYC).", "PBEsol single points on r²SCAN's structures, in the DFT code, 4 runs (131 atoms): 376 to 1,151 s each on 16 vCPUs (AMD EPYC, Intel Xeon, Intel Xeon 6975P-C).", "RPBE search for the perfect crystal's volume, in the DFT code (2 atoms): 6 s on 8 vCPUs (AMD EPYC).", "RPBE single points on r²SCAN's structures, in the DFT code, 4 runs (131 atoms): 834 to 1,413 s each on 16 vCPUs (AMD EPYC 9755, Intel Xeon)."]}